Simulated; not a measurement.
{"reaction": "ScCl3 + CH3SH → Sc(CH3S)Cl2 + HCl", "what": "Protolysis in the gas: the CH3S of CH3SH takes the place of Cl on Sc, and that leaves with its H.", "about": "One reaction of two uncharged molecules in the gas. The first is a precursor for atomic layer or chemical vapour deposition, a fragment of one or the product of its earlier exchanges, and the other a co-reactant, etchant, by-product or radical that it may meet. Such reactions run where doses overlap, and are only analogues of those on a surface. The reaction was listed by rule, so the same pair may react faster in another way, and its molecules may never have been made. Each is taken as a monomer, though some, such as BH3 and many of Al's, dimerise. Formulas show which atoms are joined, and no multiple bonds.", "method": {"program": "PySCF 2.15.1, in Gaussian basis sets with density fitting. Elements beyond Kr have scalar-relativistic core potentials, and lighter ones no relativity.", "search": "The learned potential OrbMol-v2 searched each molecule's shapes, conformers and spins. It sought the path from random guesses with the bonds half made, and by drawing the free molecules together, and followed each saddle down on both sides. Isomers of one complex are taken to interconvert freely.", "structures": "The lowest few forms of each molecule and the lowest path's saddles were relaxed in ωB97X-D3(BJ), in def2-TZVP with def2-SVP on C and H. So were that path's intermediates, and the reactants' complex and the deepest one where the potential binds them by over 34 kJ/mol, in one whole spin. That functional also gave the harmonic vibrations (by finite differences), the dipoles, the Mayer bond orders and the Hirshfeld charges, whose free atoms are spherical, spin-restricted Hartree–Fock ones.", "energies": "Single points on those structures in def2-TZVPD, with no counterpoise correction. ωB97M-V is the main method, and each molecule has the spin that is lowest in it. Open shells are unrestricted, and so is a singlet saddle, pair's complex or molecule with a partly filled d shell, where ωB97X-D3(BJ) finds that lower. Those states were tested for stability only in that functional, from which the others start. The d⁰ molecules of Cr, Ru and Os were tested too, unless a doubt says otherwise, but are taken as open shells only where all four functionals prefer that by 8 kJ/mol or more, since exact exchange favours it. Other singlet molecules are restricted and untested. r²SCAN has no exact exchange, and usually puts barriers too low. Spin–orbit coupling is left out, but for the levels of free O, OH and halogen atoms, which are from separate first-order PBE0 runs in our DFT code.", "CCSD(T)": "On restricted Hartree–Fock orbitals with a frozen core, in def2-TZVPP, plus MP2's change on going to def2-QZVPP. It isn't extrapolated to a complete basis. Transition metals' outer s and p shells, and the d shells of Ga to Br and In to I, are correlated in these valence bases with no counterpoise correction, which overbinds their saddles and complexes (by up to 26 kJ/mol, or 39%, in a few tests in MP2).", "thermal_terms": "Ideal gases at 1 bar, of rigid rotors with unscaled harmonic vibrations, each in one conformer. The entropy of modes under about 100 cm⁻¹ is damped by Grimme's formula. All the methods share these terms.", "rates": "Transition-state theory from the free reactants over each saddle, with Eckart's tunnelling. That is in series with their meeting, as hard spheres 5 Å across, and with the products' parting, by detailed balance with such a meeting (or for a single product, with its falling apart at kT/h). They're forward rates, in the limit of high pressure, with any complex in a steady state. An error of 10 kJ/mol changes one eightfold at 300 °C. The shared entropies' error can be tenfold too, and isn't in the spread."}, "known_errors": ["Against measurements on small molecules, ωB97M-V missed three of our five marks. Its reaction enthalpies are off by 7 kJ/mol on average (8%) in 27 cases with no transition metal, which passed, and by 20 (24%) in 14 with one, which missed. Its 16 rates of abstraction are off threefold on average, which passed. Its 12 other rates are off twentyfold, and their changes between like cases by 106%, which missed. The worst are its only two of transition metals: Ti(NMe2)4 with NH3 is ten million times too slow, for no known reason, and Fe(CO)4 with H2, which changes spin, 20,000 times too fast. Its 20 activation energies are off by 7 kJ/mol (42%), which missed. In that order CCSD(T), which lacks that Ti case, is off by 6%, 16%, elevenfold, eightfold and 21%. Four more cases have no calculated rate. Nearly all the rates are of silanes and germanes, and none is of Mo, W, Ru, Rh or Ir, nor of an exchange between centres, a silylation, an addition to an oxo or a transfer of O.", "In 47 random cases with a rate, most of them small, a separate search from other random starts gave one over ten times higher in 1 (2%), by 300,000 times, and over ten times lower in 2.", "DFT refines only the potential's lowest saddle for a stage, unless that fails. "], "molecules": {"ScCl3": {"spin": "singlet", "reacting_bonds": ["Sc–Cl 2.27 Å, order 1.09"], "charges_e": ["Sc +0.70"], "dipole_D": 0.01, "symmetry_number": 6}, "CH3SH": {"spin": "singlet", "reacting_bonds": ["H–S 1.34 Å, order 0.98"], "dipole_D": 1.59, "symmetry_number": 1}, "Sc(CH3S)Cl2": {"spin": "singlet", "reacting_bonds": ["Sc–S 2.34 Å, order 1.20"], "charges_e": ["Sc +0.64"], "dipole_D": 2.07, "symmetry_number": 1}, "HCl": {"spin": "singlet", "reacting_bonds": ["H–Cl 1.28 Å, order 0.99"], "dipole_D": 1.26, "symmetry_number": 1}}, "reaction_enthalpy_at_298_K_kJ_mol": {"ωB97M-V": 74.8, "PW6B95-D3(BJ)": 71.5, "PBE0-D3(BJ)": 69.0, "r²SCAN-D4": 70.8, "CCSD(T)": 73.3, "range": "5.8 kJ/mol, 8% of their mean size", "signs": "agree"}, "of_which_zero_point_kJ_mol": -4.5, "reaction_entropy_at_298_K_J_mol_K": -3.6, "ωB97M-V_reaction_free_energy_at_1_bar_kJ_mol": {"100 °C": 76.7, "200 °C": 77.8, "300 °C": 78.9, "400 °C": 79.9}, "paths": [{"whole_spin": "singlet", "tries": 64, "path": "The lowest found. A lower one may exist.", "stages": [{"no_barrier": "On the potential the free products can fall together into the reactants' complex with no barrier. ωB97X-D3(BJ) single points at 21 places on that approach, from +1 to -209 kJ/mol over those molecules in their lowest spins, show none over 4 kJ/mol, though one between two of them wouldn't show, and that functional and basis tend to bind more than ωB97M-V does."}], "lowest_complexes_found": [{"what": "the reactants' complex", "enthalpy_over_the_free_reactants_at_298_K_kJ_mol": {"ωB97M-V": -109.2, "PW6B95-D3(BJ)": -108.9, "PBE0-D3(BJ)": -113.3, "r²SCAN-D4": -112.0, "range": "4.4 kJ/mol, 4% of their mean size", "signs": "agree"}, "entropy_at_298_K_J_mol_K": -144.7, "parting": ["Sc–Cl 2.30 Å, order 1.01", "H–S 1.35 Å, order 0.94"], "forming": ["Sc–S 2.61 Å, order 0.50", "H–Cl 3.45 Å, order 0.00"], "charge_on_the_first_reactants_atoms_e": -0.34}]}], "rates": {"no_saddle": "The methods enter only by the reaction's free energy, so their agreement says nothing of the rate's error.", "°C": [100, 200, 300, 400], "log10_rate_constant_cm3_per_molecule_and_s": {"ωB97M-V": [-20.1, -17.9, -16.5, -15.5], "PW6B95-D3(BJ)": [-19.7, -17.6, -16.2, -15.2], "PBE0-D3(BJ)": [-19.3, -17.3, -15.9, -15.0], "r²SCAN-D4": [-19.6, -17.5, -16.1, -15.2], "CCSD(T)": [-19.9, -17.8, -16.3, -15.3], "range": [0.8, 0.6, 0.6, 0.5]}, "ωB97M-V_log10_chance_per_collision": [-10.7, -8.5, -7.1, -6.2], "ωB97M-V_limited_at_300_°C_by": "the products' parting, so this is only a ceiling, and the need to line up can make the real rate far lower"}, "run_times": ["search over shapes, conformers and spins, with the learned potential OrbMol-v2, 4 runs (2 to 8 atoms): 10 to 27 s each on 4 vCPUs (AMD EPYC).", "ωB97X-D3(BJ) relaxations and vibrations, and single points in four functionals, in PySCF, 2 runs (4 to 8 atoms): 77 to 234 s each on 8 vCPUs (AMD EPYC).", "ωB97X-D3(BJ) relaxations and vibrations, and single points in four functionals, in PySCF, 2 runs (2 to 6 atoms): 8 to 39 s each on 4 vCPUs (AMD EPYC).", "search for a reaction's path, with the learned potential OrbMol-v2 (10 atoms): 112 s on 16 vCPUs (Intel Xeon).", "ωB97X-D3(BJ) single points along a path, in PySCF (10 atoms): 157 s on 8 vCPUs (AMD EPYC).", "ωB97X-D3(BJ) relaxation of a complex, its vibrations, and single points in four functionals, in PySCF (10 atoms): 574 s on 8 vCPUs (AMD EPYC).", "CCSD(T) in a triple-zeta basis, and MP2 in that and a quadruple-zeta one, in PySCF, 2 runs (4 to 8 atoms): 182 to 507 s each on 8 vCPUs (AMD EPYC).", "CCSD(T) in a triple-zeta basis, and MP2 in that and a quadruple-zeta one, in PySCF, 2 runs (2 to 6 atoms): 4 to 28 s each on 4 vCPUs (AMD EPYC)."]}